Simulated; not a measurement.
{"formula": "TaO2", "space_group": "I4_1/a", "property": "elastic stiffness", "method": {"name": "r²SCAN, from the stresses under strains of about 1% with the atoms relaxed, at 0 K", "program": "dft", "known_error": "In our tests of r²SCAN on semiconductors and insulators without moments, the bulk modulus was typically 6% from the measured one (167 crystals), and the shear modulus 4%, mostly too high (57)."}, "notes": ["The constants are the independent ones, in Voigt's notation, with x along a and y in the plane of a and b.", "The first three moduli are a polycrystal's, as Hill's means of Reuss's and Voigt's bounds, and they give the sound speeds and the Debye temperature. The hydrostatic bulk modulus is a single crystal's, in the limit of zero pressure. The minimum conductivity is Cahill's estimate of what vibrations alone would carry in the same solid fully disordered, at high temperature, and isn't the crystal's.", "An elastically stable crystal can still have unstable vibrations.", "The values leave out spin–orbit coupling."], "caution": "The crystal's structure or ground state is in some doubt; see the notes after the results.", "structure": {"origin_choice": 2, "cell": {"a": 9.696, "c": 5.95}, "sites": [["Ta", "16f", 0.0107, 0.0064, 0.2749], ["O", "16f", 0.102, 0.4019, 0.0077], ["O", "16f", 0.1099, 0.3844, 0.4852]], "relaxed_in": "r²SCAN", "starting_structure": "a guess, made by putting other elements into another crystal's structure, and relaxing or resizing it with learned potentials"}, "values": {"bulk_modulus_GPa": 254, "shear_modulus_GPa": 96.9, "young_modulus_GPa": 258, "poisson_ratio": 0.33, "elastically_stable": true, "elastic_constants_GPa": {"C11": 328, "C12": 205, "C13": 197, "C33": 449, "C44": 108, "C66": 115, "C16": -6.2}, "density_g_per_cm3": 10.1, "hydrostatic_bulk_modulus_GPa": 251, "bulk_modulus_bounds_GPa": [251, 256], "shear_modulus_bounds_GPa": [93.9, 99.8], "universal_anisotropy_index": 0.33, "bulk_over_shear_modulus": 2.62, "young_moduli_along_x_y_z_GPa": [182, 182, 304], "linear_compressibilities_along_x_y_z_per_TPa": [1.56, 1.56, 0.86], "longitudinal_sound_speed_km_per_s": 6.15, "transverse_sound_speed_km_per_s": 3.09, "mean_sound_speed_km_per_s": 3.47, "debye_temperature_K": 456, "minimum_lattice_thermal_conductivity_W_per_m_K": 1.3}, "measured": ["Measured on TaO2 (phase not stated): density 10 g/cm³ (tetragonal).", "Measured on TaO2 (tetragonal, P42/mnm): density 10 g/cm³ (298 K)."], "ground_state": {"method": "r²SCAN", "program": "dft", "energy_above_hull_meV_per_atom": 40, "magnetic_order": "none"}, "notes_on_the_results": {"notes": ["The remaining notes are on the crystal's structure and ground state.", "In r²SCAN, a gap as narrow as this crystal's is often half the real one, or less."]}, "run_times": {"this_property": ["r²SCAN relaxation in a fixed cell for the elastic constants, 5 runs (24 atoms, 12×12×12 k-mesh): from 69 s (1 step) to 18 min (7 steps) on 16 vCPUs (AMD EPYC), summing to 53 min.", "r²SCAN single point for the elastic constants (24 atoms, 12×12×12 k-mesh): 44 s on 16 vCPUs (AMD EPYC).", "Together these used 14 vCPU-hours."]}}